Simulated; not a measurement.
{"property": "energy of slip along a plane", "host": "NiSi2", "host_structure": "fluorite-type", "slip": "slip by [1 0 0] on (0 0 1)", "condition": "+2% of biaxial strain", "series": ["The slip by [1 0 0] on (0 0 1) in fluorite-type NiSi2, by biaxial strain"], "definition": "It's the generalised stacking-fault energy: the excess over the perfect crystal, for each unit of area, as the crystal above a plane slips on that below. Its highest value is the unstable fault energy, and isn't a dislocation's Peierls barrier. On the straight path the atoms and the cell relax only along the normal. Its second half mirrors its first. On the free path they also relax sideways, at right angles to the vector. No atom relaxes along the vector, and the plane keeps its smallest cell, so a lower route may exist. Where the plane has unlike gaps between its layers of atoms, the curve is for one of them, which the structure shows. The strain lies in the fault's plane, and the crystal is free along the normal.", "method": "r²SCAN, with plane waves and PAW, in a leaning periodic cell of 24 atoms with no vacuum, and one slip plane in its 21 Å. The learned potential PET-MAD mapped 187 shifts, up to 1.9 Å to either side of the straight path, in the unstrained neutral crystal. Its lowest route gave the free path's starts. The plane waves faded out smoothly about a cutoff of 480 eV, with Gaussian smearing of 0.2 eV, and energies are taken to zero width. It was relaxed on 9×9×2 k-points, and its energy is on 15×15×2. The DFT code's search for lower electronic states ran on each final structure, and included magnetic ones. PBEsol, RPBE and LDA repeated the highest points as single points on r²SCAN's structures, at 360, 360 and 360 eV. The structures were scaled by 1.001 for PBEsol, 1.017 for RPBE and 0.993 for LDA, which brings the pure host to that functional's own volume. There is no spin–orbit coupling, and no vibration or temperature. Neighbours are listed out to 2.85 Å, or to 1.22 times the nearest one's distance if that is more.", "known_errors": "The energy of slip hasn't been checked against measurements. Cells half as long again moved six curves' tops by 0.3% on average. A search on a wider grid, with about four times the points, found no lower unbroken path for any of 20 curves drawn at random. The effect of strain or of carriers hasn't been checked against measurements.", "geometry_r2SCAN": {"vector_in_the_printed_cells_ang": [3.885, 3.885, 0.0], "its_length_ang": 5.494, "gap_between_the_atomic_planes_ang": 1.31}, "straight_path": {"highest_energy_mJ_per_m2": {"r2SCAN": 1667, "PBEsol": 1505, "RPBE": 1368, "LDA": 1544}, "agreement": "The methods agree on the sign. They span 299, or 20% of their mean size.", "its_share_of_the_vector": 0.38, "steepest_slope_r2SCAN_GPa": 16.91, "curve_r2SCAN": {"share_of_the_vector": [0.062, 0.125, 0.188, 0.25, 0.312, 0.375, 0.438, 0.5], "energy_mJ_per_m2": [346, 888, 1218, 1417, 1574, 1667, 1447, 1223], "restoring_stress_GPa": [16.59, 12.7, 7.11, 4.82, 4.15, -0.74, -9.73, 0.0], "expansion_along_the_normal_ang": [0.09, 0.26, 0.37, 0.42, 0.4, 0.24, 0.03, -0.01], "shortest_distance_across_the_plane_ang": ["Ni–Si 2.23", "Ni–Si 2.24", "Ni–Si 2.27", "Ni–Si 2.29", "Ni–Si 2.30", "Ni–Si 2.27", "Ni–Si 2.23", "Ni–Si 2.34"]}, "at_the_highest_point_r2SCAN": {"on_the_coarser_mesh_mJ_per_m2": 1633, "nearest_inequivalent_atoms": [{"element": "Ni", "height_ang": -3.37, "neighbours_ang": "4 Si at 2.323, 4 Si at 2.372", "bader_charge_e": -0.94}, {"element": "Si", "height_ang": -2.01, "neighbours_ang": "2 Ni at 2.270, 2 Ni at 2.372, 1 Si at 2.636, 4 Si at 2.747", "bader_charge_e": 0.57}, {"element": "Ni", "height_ang": -0.83, "neighbours_ang": "6 Si at 2.269", "bader_charge_e": -0.85}, {"element": "Si", "height_ang": 0.83, "neighbours_ang": "1 Ni at 2.268, 2 Ni at 2.360, 1 Si at 2.639, 4 Si at 2.747", "bader_charge_e": 0.24}, {"element": "Ni", "height_ang": 2.17, "neighbours_ang": "4 Si at 2.337, 4 Si at 2.360", "bader_charge_e": -0.78}, {"element": "Si", "height_ang": 3.47, "neighbours_ang": "2 Ni at 2.337, 2 Ni at 2.348, 1 Si at 2.624, 1 Si at 2.639, 4 Si at 2.747", "bader_charge_e": 0.47}], "cell_ang": [[3.885, 0.0, 0.0], [0.0, 3.885, 0.0], [1.457, 1.457, 21.205]], "atoms_ang": ["Si 3.885 1.942 0.644", "Si 1.942 3.885 0.644", "Ni 1.942 1.942 1.947", "Si 1.942 3.885 3.257", "Si 3.885 1.942 3.257", "Ni 3.885 3.885 4.552", "Si 3.885 1.942 5.874", "Si 1.942 3.885 5.874", "Ni 1.942 1.942 7.148", "Si 1.942 3.885 8.510", "Si 3.885 1.942 8.510", "Ni 3.885 3.885 9.684", "Si 1.457 3.399 11.352", "Si 3.399 1.457 11.352", "Ni 3.399 3.399 12.692", "Si 3.399 1.457 13.992", "Si 1.457 3.399 13.992", "Ni 1.457 1.457 15.311", "Si 1.457 3.399 16.616", "Si 3.399 1.457 16.616", "Ni 3.399 3.399 17.934", "Si 3.399 1.457 19.235", "Si 1.457 3.399 19.235", "Ni 1.457 1.457 20.544"]}}, "free_path": {"highest_energy_mJ_per_m2": {"r2SCAN": 1497, "PBEsol": 1367, "RPBE": 1231, "LDA": 1395}, "agreement": "The methods agree on the sign. They span 266, or 19% of their mean size.", "its_share_of_the_vector": 0.31, "curve_r2SCAN": {"share_of_the_vector": [0.062, 0.125, 0.188, 0.25, 0.312, 0.375, 0.438, 0.5, 0.562, 0.625, 0.688, 0.75, 0.812, 0.875, 0.938], "energy_mJ_per_m2": [294, 813, 1164, 1381, 1497, 1381, 1166, 1229, 1166, 1381, 1497, 1381, 1164, 813, 294], "restoring_stress_GPa": [14.81, 12.94, 7.9, 4.76, 1.27, -7.97, -1.66, 0.01, 1.65, 7.95, -1.28, -4.76, -7.87, -12.92, -14.84], "expansion_along_the_normal_ang": [0.06, 0.21, 0.31, 0.35, 0.25, 0.03, -0.04, -0.01, -0.04, 0.03, 0.25, 0.36, 0.32, 0.21, 0.06], "move_to_the_side_ang": [0.0, 0.0, 0.0, 0.0, 0.0, 0.0, 0.0, 0.0, 0.0, 0.0, 0.0, 0.0, 0.0, 0.0, 0.0], "shortest_distance_across_the_plane_ang": ["Ni–Si 2.25", "Ni–Si 2.25", "Ni–Si 2.28", "Ni–Si 2.29", "Ni–Si 2.28", "Ni–Si 2.21", "Ni–Si 2.26", "Ni–Si 2.34", "Ni–Si 2.26", "Ni–Si 2.21", "Ni–Si 2.28", "Ni–Si 2.30", "Ni–Si 2.28", "Ni–Si 2.25", "Ni–Si 2.25"]}, "at_the_highest_point_r2SCAN": {"on_the_coarser_mesh_mJ_per_m2": 1463, "nearest_inequivalent_atoms": [{"element": "Ni", "height_ang": -3.39, "neighbours_ang": "4 Si at 2.314, 2 Si at 2.377, 2 Si at 2.389", "bader_charge_e": -0.95}, {"element": "Si", "height_ang": -2.01, "neighbours_ang": "1 Ni at 2.262, 1 Ni at 2.274, 1 Ni at 2.377, 1 Ni at 2.389, 1 Si at 2.638, 1 Si at 2.726, 2 Si at 2.747, 1 Si at 2.768", "bader_charge_e": 0.57}, {"element": "Ni", "height_ang": -0.83, "neighbours_ang": "2 Si at 2.262, 4 Si at 2.276", "bader_charge_e": -0.85}, {"element": "Si", "height_ang": 0.83, "neighbours_ang": "1 Ni at 2.278, 1 Ni at 2.310, 1 Ni at 2.468, 1 Si at 2.472, 1 Si at 2.662, 2 Si at 2.761", "bader_charge_e": 0.24}, {"element": "Ni", "height_ang": 2.22, "neighbours_ang": "2 Si at 2.310, 2 Si at 2.317, 2 Si at 2.326, 2 Si at 2.468", "bader_charge_e": -0.81}, {"element": "Si", "height_ang": 3.49, "neighbours_ang": "1 Ni at 2.317, 1 Ni at 2.326, 1 Ni at 2.346, 1 Ni at 2.355, 1 Si at 2.620, 1 Si at 2.662, 1 Si at 2.731, 2 Si at 2.747, 1 Si at 2.763", "bader_charge_e": 0.48}], "cell_ang": [[3.885, 0.0, 0.0], [0.0, 3.885, 0.0], [1.214, 1.214, 21.213]], "atoms_ang": ["Si 3.886 1.941 0.700", "Si 1.944 3.883 0.700", "Ni 1.944 1.941 2.001", "Si 1.943 3.884 3.313", "Si 3.887 1.940 3.313", "Ni 3.886 3.883 4.603", "Si 3.886 1.941 5.929", "Si 1.944 3.883 5.929", "Ni 1.944 1.941 7.187", "Si 1.951 3.876 8.567", "Si 3.879 1.948 8.567", "Ni 3.886 3.883 9.738", "Si 1.313 3.058 11.407", "Si 3.061 1.310 11.407", "Ni 3.158 3.155 12.793", "Si 3.164 1.207 14.065", "Si 1.210 3.160 14.065", "Ni 1.216 1.212 15.389", "Si 1.216 3.154 16.685", "Si 3.157 1.213 16.685", "Ni 3.158 3.155 18.002", "Si 3.158 1.212 19.300", "Si 1.215 3.155 19.300", "Ni 1.216 1.212 20.609"]}}, "perfect_crystal_r2SCAN": {"space_group": "Fm-3m (225)", "unstrained_cell_to_which_the_indices_refer": {"a_ang": 5.386, "b_ang": 5.386, "c_ang": 5.386, "alpha": 90.0, "beta": 90.0, "gamma": 90.0}, "bulk_modulus_at_fixed_shape_and_sites_GPa": 162, "stress_xx_yy_zz_GPa_tension_positive": [3.0, 3.0, -0.2], "atoms": [{"element": "Si", "neighbours_ang": "4 Ni at 2.343, 2 Si at 2.621, 4 Si at 2.747", "bader_charge_e": 0.46}, {"element": "Ni", "neighbours_ang": "8 Si at 2.343", "bader_charge_e": -0.92}]}, "run_times": ["r²SCAN relaxation of the perfect crystal, in the DFT code (3 atoms): 17 s on 8 vCPUs (AMD EPYC).", "a search of paths of slip on the learned potential PET-MAD (15 atoms): 38 s on 16 vCPUs (AMD EPYC).", "r²SCAN single points of the perfect crystal, in the DFT code (24 atoms): 198 s on 8 vCPUs (Intel Xeon).", "r²SCAN relaxations and single points along a slip, in the DFT code, 3 runs (24 atoms): 675 to 4,841 s each on 16 vCPUs (AMD EPYC, AMD EPYC 9755, Intel Xeon).", "PBEsol search for the perfect crystal's volume, in the DFT code (3 atoms): 7 s on 8 vCPUs (AMD EPYC).", "PBEsol single points on r²SCAN's structures, in the DFT code (24 atoms): 305 s on 16 vCPUs (Intel Xeon).", "RPBE search for the perfect crystal's volume, in the DFT code (3 atoms): 8 s on 8 vCPUs (AMD EPYC).", "RPBE single points on r²SCAN's structures, in the DFT code (24 atoms): 469 s on 16 vCPUs (Intel Xeon).", "LDA search for the perfect crystal's volume, in the DFT code (3 atoms): 5 s on 8 vCPUs (AMD EPYC).", "LDA single points on r²SCAN's structures, in the DFT code (24 atoms): 319 s on 16 vCPUs (Intel Xeon)."]}